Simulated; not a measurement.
{"series": "Ordered monolayers: R = phenyl; bare Pt(111); 3.75 molecules per nm²", "what_changes": "the head", "about": "These values are gathered from the members' own records, and the series may have further members that aren't given here. A pair of members is compared in the methods that have both. The methods disagree on it if two put it in opposite orders, each by more than any stated margin, and it's otherwise too close to tell if one is within that margin. Signs are counted likewise. A percentage is null where the mean size is within the margin. Agreement between methods doesn't show that they're right.", "quantities": [{"quantity": "the energy of the equation, per molecule, in eV", "methods_and_checks": ["Plane-wave PAW DFT in VASP 6.6.1, at 0 K with no vibrations. rev-vdW-DF2 relaxed the structures, and r²SCAN+rVV10, optB88-vdW and BEEF-vdW are single points on those. These calculations missed our marks against measured monolayers, as their changes of work function are off by 69 to 87%, mostly too negative, and their energies are unchecked. A second, harder search of 55 random layers found a packing over 0.1 eV lower for 3 of them, by up to 0.3 eV (16%). It moved their changes of work function, which depend strongly on the packing, by about 0.14 eV (12%) on average, and by up to 1.6 eV."], "members": [{"member": "R–COOH → RCOO* + ½ H₂", "note": "A ring has leant over, and binds the metal through its own carbons, so its values are unlike an upright layer's, which in BEEF-vdW is often the lower.", "rev-vdW-DF2": -0.72, "r²SCAN+rVV10": -0.97, "optB88-vdW": -0.69, "BEEF-vdW": 0.19}, {"member": "R–C≡CH → RCC* + ½ H₂", "rev-vdW-DF2": -1.73, "r²SCAN+rVV10": -2.01, "optB88-vdW": -1.65, "BEEF-vdW": -1.15}, {"member": "R–NH₂ → RNH₂*", "note": "Not every molecule has a bond to the face, going by distances. A ring has leant over, and binds the metal through its own carbons, so its values are unlike an upright layer's, which in BEEF-vdW is often the lower.", "rev-vdW-DF2": -1.44, "r²SCAN+rVV10": -1.66, "optB88-vdW": -1.41, "BEEF-vdW": -0.67}, {"member": "R–OH → RO* + ½ H₂", "note": "A ring has leant over, and binds the metal through its own carbons, so its values are unlike an upright layer's, which in BEEF-vdW is often the lower.", "rev-vdW-DF2": -0.69, "r²SCAN+rVV10": -0.88, "optB88-vdW": -0.7, "BEEF-vdW": 0.02}, {"member": "R–PO(OH)₂ → RPO₃* + H₂", "rev-vdW-DF2": -0.14, "r²SCAN+rVV10": -0.35, "optB88-vdW": -0.31, "BEEF-vdW": 0.38}, {"member": "R–PO(OH)₂ → RPO₃H* + ½ H₂", "note": "Not every molecule has a bond to the face, going by distances. A ring has leant over, and binds the metal through its own carbons, so its values are unlike an upright layer's, which in BEEF-vdW is often the lower. A proton has passed between the cell's heads, which hold 0 and 2 acidic H, so the equation gives only their average form.", "rev-vdW-DF2": -1.36, "r²SCAN+rVV10": -1.59, "optB88-vdW": -1.39, "BEEF-vdW": -0.43}, {"member": "R–SH → RS* + ½ H₂", "rev-vdW-DF2": -1.79, "r²SCAN+rVV10": -1.99, "optB88-vdW": -1.83, "BEEF-vdW": -1.22}, {"member": "R–SO₃H → RSO₃* + ½ H₂", "note": "A ring has leant over, and binds the metal through its own carbons, so its values are unlike an upright layer's, which in BEEF-vdW is often the lower.", "rev-vdW-DF2": -0.84, "r²SCAN+rVV10": -1.11, "optB88-vdW": -0.89, "BEEF-vdW": 0.1}], "agreement": {"margin": 0.1, "all methods": {"on_each_member's_sign": {"agree": 4, "disagree": 2, "too_close_to_tell": 2}, "on_each_pair's_order": {"agree": 23, "disagree": 0, "too_close_to_tell": 5}}, "r²SCAN+rVV10 against rev-vdW-DF2": {"on_each_member's_sign": {"agree": 8, "disagree": 0}, "on_each_pair's_order": {"agree": 25, "disagree": 0, "too_close_to_tell": 3}, "mean_difference": -0.231, "mean_absolute_difference_as_percent_of_the_mean_size": 21.2, "mean_absolute_difference_in_changes_between_members_as_percent_of_their_mean_size": 5.7}, "optB88-vdW against rev-vdW-DF2": {"on_each_member's_sign": {"agree": 8, "disagree": 0}, "on_each_pair's_order": {"agree": 25, "disagree": 0, "too_close_to_tell": 3}, "mean_difference": -0.02, "mean_absolute_difference_as_percent_of_the_mean_size": 5.1, "mean_absolute_difference_in_changes_between_members_as_percent_of_their_mean_size": 12.2}, "BEEF-vdW against rev-vdW-DF2": {"on_each_member's_sign": {"agree": 4, "disagree": 2, "too_close_to_tell": 2}, "on_each_pair's_order": {"agree": 23, "disagree": 0, "too_close_to_tell": 5}, "mean_difference": 0.741, "mean_absolute_difference_as_percent_of_the_mean_size": 68.1, "mean_absolute_difference_in_changes_between_members_as_percent_of_their_mean_size": 29.8}}}, {"quantity": "the change of work function, in eV", "methods_and_checks": ["Plane-wave PAW DFT in VASP 6.6.1, at 0 K with no vibrations. rev-vdW-DF2 relaxed the structures, and r²SCAN+rVV10, optB88-vdW and BEEF-vdW are single points on those. These calculations missed our marks against measured monolayers, as their changes of work function are off by 69 to 87%, mostly too negative, and their energies are unchecked. A second, harder search of 55 random layers found a packing over 0.1 eV lower for 3 of them, by up to 0.3 eV (16%). It moved their changes of work function, which depend strongly on the packing, by about 0.14 eV (12%) on average, and by up to 1.6 eV."], "members": [{"member": "R–COOH → RCOO* + ½ H₂", "note": "A ring has leant over, and binds the metal through its own carbons, so its values are unlike an upright layer's, which in BEEF-vdW is often the lower.", "rev-vdW-DF2": -1.65, "r²SCAN+rVV10": -1.64, "optB88-vdW": -1.6, "BEEF-vdW": -1.45}, {"member": "R–C≡CH → RCC* + ½ H₂", "rev-vdW-DF2": -2.43, "r²SCAN+rVV10": -2.45, "optB88-vdW": -2.4, "BEEF-vdW": -2.22}, {"member": "R–NH₂ → RNH₂*", "note": "Not every molecule has a bond to the face, going by distances. A ring has leant over, and binds the metal through its own carbons, so its values are unlike an upright layer's, which in BEEF-vdW is often the lower.", "rev-vdW-DF2": -2.54, "r²SCAN+rVV10": -2.58, "optB88-vdW": -2.53, "BEEF-vdW": -2.42}, {"member": "R–OH → RO* + ½ H₂", "note": "A ring has leant over, and binds the metal through its own carbons, so its values are unlike an upright layer's, which in BEEF-vdW is often the lower.", "rev-vdW-DF2": -1.23, "r²SCAN+rVV10": -1.15, "optB88-vdW": -1.2, "BEEF-vdW": -1.04}, {"member": "R–PO(OH)₂ → RPO₃* + H₂", "rev-vdW-DF2": -1.71, "r²SCAN+rVV10": -1.63, "optB88-vdW": -1.66, "BEEF-vdW": -1.48}, {"member": "R–PO(OH)₂ → RPO₃H* + ½ H₂", "note": "Not every molecule has a bond to the face, going by distances. A ring has leant over, and binds the metal through its own carbons, so its values are unlike an upright layer's, which in BEEF-vdW is often the lower. A proton has passed between the cell's heads, which hold 0 and 2 acidic H, so the equation gives only their average form.", "rev-vdW-DF2": 0.64, "r²SCAN+rVV10": 0.78, "optB88-vdW": 0.7, "BEEF-vdW": 0.83}, {"member": "R–SH → RS* + ½ H₂", "rev-vdW-DF2": -1.97, "r²SCAN+rVV10": -1.95, "optB88-vdW": -1.93, "BEEF-vdW": -1.8}, {"member": "R–SO₃H → RSO₃* + ½ H₂", "note": "A ring has leant over, and binds the metal through its own carbons, so its values are unlike an upright layer's, which in BEEF-vdW is often the lower.", "rev-vdW-DF2": 0.24, "r²SCAN+rVV10": 0.35, "optB88-vdW": 0.28, "BEEF-vdW": 0.44}], "agreement": {"margin": 0.3, "all methods": {"on_each_member's_sign": {"agree": 7, "disagree": 0, "too_close_to_tell": 1}, "on_each_pair's_order": {"agree": 25, "disagree": 0, "too_close_to_tell": 3}}, "r²SCAN+rVV10 against rev-vdW-DF2": {"on_each_member's_sign": {"agree": 7, "disagree": 0, "too_close_to_tell": 1}, "on_each_pair's_order": {"agree": 25, "disagree": 0, "too_close_to_tell": 3}, "mean_difference": 0.0475, "mean_absolute_difference_as_percent_of_the_mean_size": 4.0, "mean_absolute_difference_in_changes_between_members_as_percent_of_their_mean_size": 5.8}, "optB88-vdW against rev-vdW-DF2": {"on_each_member's_sign": {"agree": 7, "disagree": 0, "too_close_to_tell": 1}, "on_each_pair's_order": {"agree": 25, "disagree": 0, "too_close_to_tell": 3}, "mean_difference": 0.0388, "mean_absolute_difference_as_percent_of_the_mean_size": 2.5, "mean_absolute_difference_in_changes_between_members_as_percent_of_their_mean_size": 1.3}, "BEEF-vdW against rev-vdW-DF2": {"on_each_member's_sign": {"agree": 7, "disagree": 0, "too_close_to_tell": 1}, "on_each_pair's_order": {"agree": 25, "disagree": 0, "too_close_to_tell": 3}, "mean_difference": 0.189, "mean_absolute_difference_as_percent_of_the_mean_size": 12.2, "mean_absolute_difference_in_changes_between_members_as_percent_of_their_mean_size": 2.7}}}]}